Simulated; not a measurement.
{"formula": "Ta2V3Pt", "space_group": "P6_3/mmc", "property": "Bader charges", "method": {"name": "r²SCAN, with Bader's analysis of the density", "program": "our DFT code", "known_error": "In our tests on over 100 crystals, our DFT code's and VASP's mean charges of an element differed by 0.01 e in the median, and by about 0.3 e at most, in perchlorates, where our DFT code's match a calculation with all the electrons."}, "notes": ["A Bader charge is not an oxidation state: in a salt it's usually smaller, and in an alloy it also counts how the atoms share the space.", "Our own script averages the atoms' charges, and gives any maximum of the density on a bond between two like atoms of a non-metal or metalloid to those atoms.", "Electrons between the atoms, as in an electride, count as an atom's unless the density has a maximum there.", "The values leave out spin–orbit coupling."], "structure": {"cell": {"a": 4.993, "c": 8.416}, "sites": [["Ta", "4f", "1/3", "2/3", 0.0595], ["V", "6h", 0.8254, 0.6508, 0.25], ["Pt", "2a", 0, 0, 0]], "relaxed_in": "r²SCAN", "starting_structure": "a guess, made by putting other elements into another crystal's structure, and relaxing or resizing it with learned potentials"}, "values": {"mean_charges_e": {"Ta": 0.68, "V": 0.29, "Pt": -2.25}, "mean_basin_volumes_Å3": {"Ta": 16.5, "V": 12.0, "Pt": 21.8}}, "ground_state": {"method": "r²SCAN", "program": "our DFT code", "energy_above_hull_meV_per_atom": 0, "magnetic_order": "none"}, "run_times": {"this_property": ["Our DFT code, r²SCAN single point with Bader charges (12 atoms, 600 k-points): 39 s on 4 vCPUs (AMD EPYC)."]}}